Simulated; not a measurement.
{"formula": "Ba2SiP2", "space_group": "P2_1/c", "property": "orbital make-up of the electronic states", "method": {"name": "r²SCAN+rVV10, with Löwdin's projections of the states", "program": "our DFT code", "known_error": "In our tests on 61 crystals, our DFT code and VASP agreed within 0.05 eV on a centre and 1 point on a share nine times in ten, but another choice of orbitals often changes a share by 10 to 60% of itself, and typically moves a centre by 0.1 eV, or by 0.3 for an early metal's d and 0.7 for a metal's p."}, "notes": ["Our DFT code projects the states on free atoms' orbitals, made orthogonal by Löwdin's method, and our own script averages over energy, so counts and shares are approximate.", "A shell's centre is the mean energy of the middle 80% of its filled states, over all its element's atoms, and its marks are the means around their 10% and 90% points. Its count includes its share of the bonds, so a formally empty shell has one too.", "Energies are from the valence-band top, and states are counted down to −17 eV. A shell may have gaps between its marks, so its centre is a mean and needn't be a level. Weight in a distant band can pull a mark far out, and the centre too.", "The shares of the highest filled and the lowest empty state are means over any states that are degenerate with them. Those within 0.3 eV can differ, since a flatter band nearby can outweigh that state.", "The rest of the states lies in shells that aren't named, such as most elements' outer s, or in no orbital, as between the atoms. Most metals' empty p shells aren't projected on, so their neighbours' counts and shares take in part of that weight.", "The empty d shell of Ba is projected on for the shares, and not for the counts.", "The d shell of Ba is wide enough to take in part of the neighbours' states, so its weight in the filled states can be too high.", "These states are calculated without spin–orbit coupling, which would split Ba 5p."], "caution": "The crystal's structure or ground state is in some doubt; see the notes after the results.", "values": {"filled_shells": {"Ba 5p": {"electrons_per_atom": 6.0, "centre_eV": -13.48, "lower_mark_eV": -13.9, "upper_mark_eV": -12.5}, "Si 3p": {"electrons_per_atom": 3.0, "centre_eV": null, "lower_mark_eV": null, "upper_mark_eV": -1.0}, "P 3p": {"electrons_per_atom": 4.5, "centre_eV": -2.18, "lower_mark_eV": -5.0, "upper_mark_eV": -1.0}}, "shares_within_0.3_eV_of_the_valence_band_top_percent": {"P 3p": 44, "Ba 5d": 28, "Si 3p": 21, "the rest": 6}, "shares_within_0.3_eV_of_the_conduction_band_bottom_percent": {"Ba 5d": 48, "Si 3p": 25, "P 3p": 18, "the rest": 10}, "shares_of_the_highest_filled_state_percent": {"P 3p": 57, "Ba 5d": 22, "Si 3p": 17, "the rest": 5}, "shares_of_the_lowest_empty_state_percent": {"Ba 5d": 54, "Si 3p": 23, "P 3p": 14, "the rest": 8}}, "structure": {"cell": {"a": 8.529, "b": 9.501, "c": 7.42, "beta": 106.34}, "sites": [["Ba", "4e", 0.0087, 0.1464, 0.265], ["Ba", "4e", 0.4846, 0.6637, 0.1008], ["Si", "4e", 0.3619, 0.0127, 0.9641], ["P", "4e", 0.2418, 0.5917, 0.6557], ["P", "4e", 0.2467, 0.0941, 0.6794]], "relaxed_in": "r²SCAN+rVV10", "starting_structure": "a guess, made by putting other elements into another crystal's structure, and relaxing or resizing it with learned potentials"}, "ground_state": {"method": "r²SCAN+rVV10", "program": "our DFT code", "energy_above_hull_meV_per_atom": 0, "magnetic_order": "none"}, "notes_on_the_results": {"notes": ["Part of Si 3p lies far down, among the s bands, which pull its lower mark down to −10.5 eV, and can pull its centre too, which comes out at −4.31 eV, so neither is given as a value.", "The highest energy at which Ba 5p holds most of the states is −12.96 eV, and the next band begins 1.15 eV above that.", "The remaining notes are on the crystal's structure and ground state.", "At its size, the gap in r²SCAN+rVV10 is typically 20 to 40% too narrow, by our tests, and can be under half the real one."]}, "run_times": {"this_property": ["Our DFT code, r²SCAN+rVV10 single point with density of states, 2 runs (20 atoms, 48 k-points, 336-point k-mesh for the density of states): 54 to 60 s each on 16 vCPUs (AMD EPYC).", "Of these, the runs added for the analysis of the shells (methods run: r²SCAN+rVV10) used 16 vCPU-minutes.", "Of these, the runs added for the analysis of the band edges (methods run: r²SCAN+rVV10) used 14 vCPU-minutes.", "A calculation may also rest on runs that weren't added for it."]}}